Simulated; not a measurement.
{"reaction": "WF6 + CH3CH(CH3)OH → W(CH3CH(CH3)O)F5 + HF", "what": "Protolysis in the gas: the CH3CH(CH3)O of CH3CH(CH3)OH takes the place of F on W, and that leaves with its H.", "abbreviations": {"CH3CH(CH3)O": "isopropoxide"}, "about": "One reaction of two uncharged molecules in the gas. The first is a precursor for atomic layer or chemical vapour deposition, a fragment of one or the product of its earlier exchanges, and the other a co-reactant, etchant, by-product or radical that it may meet. Such reactions run where doses overlap, and are only analogues of those on a surface. The reaction was listed by rule, so the same pair may react faster in another way, and its molecules may never have been made. Each is taken as a monomer, though some, such as BH3 and many of Al's, dimerise. Formulas show which atoms are joined, and no multiple bonds.", "method": {"program": "PySCF 2.15.1, in Gaussian basis sets with density fitting. Elements beyond Kr have scalar-relativistic core potentials, and lighter ones no relativity.", "search": "The learned potential OrbMol-v2 searched each molecule's shapes, conformers and spins. It sought the path from random guesses with the bonds half made, and by drawing the free molecules together, and followed each saddle down on both sides. Isomers of one complex are taken to interconvert freely.", "structures": "The lowest few forms of each molecule and the lowest path's saddles were relaxed in ωB97X-D3(BJ), in def2-TZVP with def2-SVP on C and H. So were that path's intermediates, and the reactants' complex and the deepest one where the potential binds them by over 34 kJ/mol, in one whole spin. That functional also gave the harmonic vibrations (by finite differences), the dipoles, the Mayer bond orders and the Hirshfeld charges, whose free atoms are spherical, spin-restricted Hartree–Fock ones.", "energies": "Single points on those structures in def2-TZVPD, with no counterpoise correction. ωB97M-V is the main method, and each molecule has the spin that is lowest in it. Open shells are unrestricted, and so is a singlet saddle, pair's complex or molecule with a partly filled d shell, where ωB97X-D3(BJ) finds that lower. Those states were tested for stability only in that functional, from which the others start. The d⁰ molecules of Cr, Ru and Os were tested too, unless a doubt says otherwise, but are taken as open shells only where all four functionals prefer that by 8 kJ/mol or more, since exact exchange favours it. Other singlet molecules are restricted and untested. r²SCAN has no exact exchange, and usually puts barriers too low. Spin–orbit coupling is left out, but for the levels of free O, OH and halogen atoms, which are from separate first-order PBE0 runs in our DFT code.", "CCSD(T)": "On restricted Hartree–Fock orbitals with a frozen core, in def2-TZVPP, plus MP2's change on going to def2-QZVPP. It isn't extrapolated to a complete basis. Transition metals' outer s and p shells, and the d shells of Ga to Br and In to I, are correlated in these valence bases with no counterpoise correction, which overbinds their saddles and complexes (by up to 26 kJ/mol, or 39%, in a few tests in MP2).", "thermal_terms": "Ideal gases at 1 bar, of rigid rotors with unscaled harmonic vibrations, each in one conformer. The entropy of modes under about 100 cm⁻¹ is damped by Grimme's formula. All the methods share these terms.", "rates": "Transition-state theory from the free reactants over each saddle, with Eckart's tunnelling. That is in series with their meeting, as hard spheres 5 Å across, and with the products' parting, by detailed balance with such a meeting (or for a single product, with its falling apart at kT/h). They're forward rates, in the limit of high pressure, with any complex in a steady state. An error of 10 kJ/mol changes one eightfold at 300 °C. The shared entropies' error can be tenfold too, and isn't in the spread."}, "known_errors": ["Against measurements on small molecules, ωB97M-V missed three of our five marks. Its reaction enthalpies are off by 7 kJ/mol on average (8%) in 27 cases with no transition metal, which passed, and by 20 (24%) in 14 with one, which missed. Its 16 rates of abstraction are off threefold on average, which passed. Its 12 other rates are off twentyfold, and their changes between like cases by 106%, which missed. The worst are its only two of transition metals: Ti(NMe2)4 with NH3 is ten million times too slow, for no known reason, and Fe(CO)4 with H2, which changes spin, 20,000 times too fast. Its 20 activation energies are off by 7 kJ/mol (42%), which missed. In that order CCSD(T), which lacks that Ti case, is off by 6%, 16%, elevenfold, eightfold and 21%. Four more cases have no calculated rate. Nearly all the rates are of silanes and germanes, and none is of Mo, W, Ru, Rh or Ir, nor of an exchange between centres, a silylation, an addition to an oxo or a transfer of O.", "In 47 random cases with a rate, most of them small, a separate search from other random starts gave one over ten times higher in 1 (2%), by 300,000 times, and over ten times lower in 2.", "DFT refines only the potential's lowest saddle for a stage, unless that fails. "], "molecules": {"WF6": {"spin": "singlet", "reacting_bonds": ["W–F 1.84 Å, order 1.09"], "charges_e": ["W +0.99"], "dipole_D": 0.0, "symmetry_number": 24}, "CH3CH(CH3)OH": {"spin": "singlet", "reacting_bonds": ["H–O 0.96 Å, order 0.98"], "dipole_D": 1.7, "symmetry_number": 1}, "W(CH3CH(CH3)O)F5": {"spin": "singlet", "reacting_bonds": ["W–O 1.80 Å, order 1.35"], "charges_e": ["W +0.93"], "dipole_D": 5.52, "symmetry_number": 1}, "HF": {"spin": "singlet", "reacting_bonds": ["H–F 0.93 Å, order 0.97"], "dipole_D": 1.9, "symmetry_number": 1}}, "reaction_enthalpy_at_298_K_kJ_mol": {"ωB97M-V": -22.9, "PW6B95-D3(BJ)": -31.0, "PBE0-D3(BJ)": -28.5, "r²SCAN-D4": -20.2, "CCSD(T)": -37.6, "range": "17.4 kJ/mol, 62% of their mean size", "signs": "agree"}, "of_which_zero_point_kJ_mol": -6.1, "reaction_entropy_at_298_K_J_mol_K": -9.3, "ωB97M-V_reaction_free_energy_at_1_bar_kJ_mol": {"100 °C": -18.7, "200 °C": -16.7, "300 °C": -14.7, "400 °C": -12.7}, "paths": [{"whole_spin": "singlet", "tries": 176, "path": "The lowest found. A lower one may exist.", "stages": [{"saddle_between": "the reactants' complex and the products' complex, by descents on the potential, whose saddle is like this one", "imaginary_mode_cm-1": "358i", "enthalpy_over_the_free_reactants_at_298_K_kJ_mol": {"ωB97M-V": 47.6, "PW6B95-D3(BJ)": 45.8, "PBE0-D3(BJ)": 46.5, "r²SCAN-D4": 36.9, "range": "10.7 kJ/mol, 24% of their mean size", "signs": "agree"}, "of_which_zero_point_kJ_mol": -2.1, "entropy_at_298_K_J_mol_K": -170.0, "parting": ["W–F 2.24 Å, order 0.45", "H–O 1.27 Å, order 0.34"], "forming": ["W–O 1.99 Å, order 0.86", "H–F 1.08 Å, order 0.59"], "charge_on_the_first_reactants_atoms_e": -0.15, "structure_Å": "W 0.00 0.00 0.00; F 1.28 0.50 1.27; F -0.84 1.64 -0.02; F -0.74 -0.46 1.63; F -1.60 -0.79 -0.51; F -0.22 0.10 -2.22; F 0.81 -1.62 -0.32; C 2.15 3.09 -0.51; H 3.03 3.71 -0.30; H 1.62 3.51 -1.37; H 1.49 3.12 0.36; C 2.60 1.66 -0.81; H 3.08 1.23 0.07; C 3.52 1.55 -2.02; H 3.79 0.50 -2.21; H 4.45 2.12 -1.83; H 3.04 1.97 -2.92; O 1.44 0.85 -1.08; H 0.72 0.60 -2.10"}]}], "rates": {"°C": [100, 200, 300, 400], "log10_rate_constant_cm3_per_molecule_and_s": {"ωB97M-V": [-22.0, -20.6, -19.6, -18.9], "PW6B95-D3(BJ)": [-21.8, -20.4, -19.4, -18.8], "PBE0-D3(BJ)": [-21.9, -20.5, -19.5, -18.8], "r²SCAN-D4": [-20.5, -19.4, -18.6, -18.1], "range": [1.5, 1.2, 1.0, 0.8]}, "ωB97M-V_log10_chance_per_collision": [-12.5, -11.1, -10.2, -9.5], "ωB97M-V_limited_at_300_°C_by": "a saddle", "ωB97M-V_tunnelling_factor_at_the_highest_saddle": [1.1, 1.1, 1.0, 1.0]}, "run_times": ["search over shapes, conformers and spins, with the learned potential OrbMol-v2, 4 runs (2 to 17 atoms): 12 to 77 s each on 4 vCPUs (AMD EPYC, Intel Xeon).", "ωB97X-D3(BJ) relaxations and vibrations, and single points in four functionals, in PySCF (7 atoms): 278 s on 8 vCPUs (AMD EPYC).", "ωB97X-D3(BJ) relaxations and vibrations, and single points in four functionals, in PySCF, 2 runs (2 to 12 atoms): 10 to 201 s each on 4 vCPUs (AMD EPYC).", "ωB97X-D3(BJ) relaxations and vibrations, and single points in four functionals, in PySCF (17 atoms): 1,354 s on 16 vCPUs (AMD EPYC).", "search for a reaction's path, with the learned potential OrbMol-v2, 2 runs (19 atoms): 671 to 756 s each on 16 vCPUs (AMD EPYC).", "ωB97X-D3(BJ) saddle search and vibrations, and single points in four functionals, in PySCF (19 atoms): 1,243 s on 16 vCPUs (Intel Xeon).", "CCSD(T) in a triple-zeta basis, and MP2 in that and a quadruple-zeta one, in PySCF (7 atoms): 630 s on 16 vCPUs (AMD EPYC).", "CCSD(T) in a triple-zeta basis, and MP2 in that and a quadruple-zeta one, in PySCF (12 atoms): 253 s on 8 vCPUs (Intel Xeon).", "CCSD(T) in a triple-zeta basis, and MP2 in that and a quadruple-zeta one, in PySCF (17 atoms): 6,219 s on 32 vCPUs (Intel Xeon).", "CCSD(T) in a triple-zeta basis, and MP2 in that and a quadruple-zeta one, in PySCF (2 atoms): 4 s on 4 vCPUs (AMD EPYC)."]}